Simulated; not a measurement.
{"material": "Pnma GaO₂H(100) on Pm-3m LaAlO₃(110)", "family": "junctions of semiconductors and insulators", "design": {"substrate": "LaAlO3 Pm-3m", "film": "GaO2H", "fit": 1}, "method": "One abrupt interface between two stoichiometric slabs in vacuum, at 0 K, with the film strained to the substrate. Indices are on the axes of each space group's standard setting. Each crystal was relaxed beforehand in r²SCAN+rVV10 in VASP. The learned potential PET-MAD ranked its faces and endings, and with D3 chose the arrangement, and but for magnetic metals and some other magnets set the film's thinning and inner displacements and each slab's far face, which DFT holds as they are. r²SCAN+rVV10 in our DFT code (PAW, 480 eV, dipole correction) relaxed up to 6 Å on each side of the interface, and the same atoms of each slab alone, for up to three pairs of endings. The values are those of the pair with the highest work of separation less the cost of its two cuts, which is the potential's less what the bare slabs gain in DFT. Band edges are those of the unstrained bulk crystals in HSE06, plus any spin–orbit shift from r²SCAN in VASP, lined up by the atoms' potentials in each slab's middle, and followed to the interface along any field there.", "check_against_measurements": {"summary": "The valence offsets were compared with published measurements on 103 pairs, whatever face was measured, and the conduction offsets on 40, many of them derived from measured gaps. They were 0.91 and 0.93 eV off (root mean square). Half of the valence offsets were within 0.38 eV, but 19 missed by over 1 eV, and the worst by 3.9 eV. Sorted afterwards, those with a face that is said to be made neutral by a partly filled plane, or with a warning of a field, did no better than predicting no change, and those with a gap of over 6 eV were about 1.2 eV off. The work and the dipole are unchecked. About a fifth of the library was added after this comparison: most of its magnets, ordered alloys and semimetals, every crystal of over 24 atoms, and those with Pr, Nd or a noble gas.", "properties": {"valence offset": {"bar": "missed, with a mean error in a change of 0.92 eV, against a bar of 0.35 and 1.76 for predicting no change", "least_change_taken_as_resolved": "0.95 eV"}, "conduction offset": {"bar": "missed, with a mean error in a change of 0.70 eV, against a bar of 0.35 and 1.42 for predicting no change", "least_change_taken_as_resolved": "0.95 eV"}}}, "warnings": ["Nothing tests how far the two crystals would react in time, or whether this interface could be grown. Other faces, endings or oxygen contents can give very different values."], "caution": "Some of these results are doubtful; see the notes after them.", "substrate": {"formula": "LaAlO3", "space_group": "Pm-3m", "lattice_lengths_A": [3.775, 3.775, 3.775], "face": "(110)", "cells_in_the_ending": 1, "outer_planes_before_relaxing": "O, LaAlO at 1.3 Å, O₂ at 2.7 Å (the cut goes through a plane of O₂, and leaves it partly filled, with O)", "on_the_relaxed_bare_face": "each element's outermost atom lies at a depth of 0.0 Å for O, 0.9 Å for La and 1.1 Å for Al", "hse06_gap_eV": 4.87, "r2scan_rvv10_gap_without_spin_orbit_coupling_eV": 4.0, "spin_orbit_coupling_included": true, "bare_ionisation_energy_eV": 7.4, "bare_electron_affinity_eV": 2.53}, "film": {"formula": "GaO2H", "space_group": "Pnma", "lattice_lengths_A": [9.763, 2.968, 4.479], "face": "(100)", "cells_in_the_ending": 1, "outer_planes_before_relaxing": "O, H at 0.3 Å, Ga at 0.8 Å, O at 1.3 Å", "on_the_relaxed_bare_face": "each element's outermost atom lies at a depth of 0.0 Å for O, 0.2 Å for H and 1.0 Å for Ga", "note": "The lattice lengths are the unstrained crystal's, and the bare levels the strained film's.", "hse06_gap_eV": 5.52, "r2scan_rvv10_gap_without_spin_orbit_coupling_eV": 4.35, "spin_orbit_coupling_included": true, "bare_ionisation_energy_eV": 8.71, "bare_electron_affinity_eV": 3.18}, "fit": "3 cells of GaO₂H(100) on 2 of LaAlO₃(110), with [011] along [1-10], in 40.3 Å² and 166 atoms; the film is strained by +3.9% and −2.7% in the plane and −0.4% along its normal", "values": {"valence_offset_eV": -0.97, "conduction_offset_eV": -0.32, "work_of_separation_J_per_m2": 1.76, "shortest_distance_across_A": 1.87, "interface_dipole_eV": 0.34, "alignment": "staggered (type II), with the lower conduction edge in GaO₂H and the higher valence edge in LaAlO₃"}, "standard_errors": {}, "definitions": {"valence_offset_eV": "The film's valence edge less the substrate's.", "conduction_offset_eV": "The film's conduction edge less the substrate's.", "work_of_separation_J_per_m2": "The energy to part the interface into two relaxed slabs, with the film still strained.", "shortest_distance_across_A": "The shortest distance between an atom of the substrate and one of the film.", "interface_dipole_eV": "How far joining raises the film's levels against the substrate's, from where a common vacuum level puts them."}, "search": ["the learned potential PET-MAD, with D3's dispersion, relaxed 32 placings, and has a work of separation of 1.86 J/m² for this one", "LaAlO₃ ends, before relaxing and in one cell of its face, in O, LaAlO at 1.3 Å, O₂ at 2.7 Å (the cut goes through a plane of O₂, and leaves it partly filled, with O)", "GaO₂H ends, before relaxing and in one cell of its face, in O, H at 0.3 Å, Ga at 0.8 Å, O at 1.3 Å"], "other_endings": [], "bonding": "shortest distance across 1.87 Å (O–Al, the film's atom first); contacts within 1.17 times their covalent radii and 0.7 Å of both atoms' shortest: O–Al 5.0 per nm² at 1.87–2.17 Å, Ga–O 5.0 per nm² at 1.88–1.89 Å, O–La 5.0 per nm² at 2.36–2.47 Å, H–La 2.5 per nm² at 2.77 Å", "structure": {"cell_A": [[0.0, 5.338, 0.0], [-7.55, 0.0, 0.0], [0.0, 0.0, 51.2]], "symbols": "O La Al O O O La Al O O O La Al O O O La Al O O O La Al O O O La Al O O O La Al O O O La Al O O O La Al O O O La Al O O O La Al O O O La Al O O O La Al O O O La Al O O O H Ga O O Ga H O O H Ga O O Ga H O O H Ga O O Ga H O O H Ga O O Ga H O O H Ga O O Ga H O O H Ga O O Ga H O O H Ga O O Ga H O O H Ga O O Ga H O O H Ga O O Ga H O O H Ga O O Ga H O O H Ga O O Ga H O O H Ga O O Ga H O", "substrate_atoms": 70, "positions_from_the_learned_potential_A": [[-1.89, 4.32, 6.82], [-3.77, 5.28, 7.79], [-1.89, 2.82, 7.9], [-3.77, 2.53, 7.72], [-1.89, 1.28, 9.03], [-1.89, 3.9, 9.35], [-3.78, 2.65, 10.53], [-1.89, 0.0, 10.51], [-3.77, 0.02, 10.51], [-1.89, 4.06, 11.91], [-1.89, 1.38, 11.8], [-3.77, 0.0, 13.18], [-1.89, 2.67, 13.18], [-3.77, 2.67, 13.18], [-1.89, 1.33, 14.52], [-1.89, 4.0, 14.52], [-3.77, 2.67, 15.85], [-1.89, 0.0, 15.85], [-3.77, 0.0, 15.85], [-1.89, 4.0, 17.19], [-1.89, 1.33, 17.19], [-3.77, 0.0, 18.52], [-1.89, 2.67, 18.52], [-3.77, 2.67, 18.52], [-1.9, 1.38, 19.9], [-1.93, 4.06, 19.79], [-3.79, 2.67, 21.17], [-1.87, 5.33, 21.18], [-3.77, 0.02, 21.24], [-1.8, 3.93, 22.42], [-1.76, 1.23, 22.66], [-3.82, 5.33, 23.79], [-1.91, 2.73, 23.85], [-3.76, 2.58, 23.55], [-2.2, 4.13, 25.02], [-5.66, 4.32, 6.82], [-7.55, 5.28, 7.79], [-5.66, 2.82, 7.9], [-7.55, 2.53, 7.72], [-5.66, 1.28, 9.03], [-5.66, 3.9, 9.35], [-0.0, 2.65, 10.53], [-5.66, 0.0, 10.51], [-7.55, 0.02, 10.51], [-5.66, 4.06, 11.91], [-5.66, 1.38, 11.8], [0.0, 0.0, 13.18], [-5.66, 2.67, 13.18], [0.0, 2.67, 13.18], [-5.66, 1.33, 14.52], [-5.66, 4.0, 14.52], [0.0, 2.67, 15.85], [-5.66, 0.0, 15.85], [0.0, 0.0, 15.85], [-5.66, 4.0, 17.19], [-5.66, 1.33, 17.19], [0.0, 0.0, 18.52], [-5.66, 2.67, 18.52], [0.0, 2.67, 18.52], [-5.64, 1.31, 19.82], [-5.63, 3.99, 19.87], [-7.55, 2.66, 21.22], [-5.68, 0.01, 21.17], [-7.55, 5.32, 21.07], [-5.73, 4.05, 22.55], [-5.79, 1.38, 22.47], [-7.52, 5.32, 23.78], [-5.62, 2.71, 23.89], [-0.02, 2.7, 24.0], [-5.31, 3.98, 25.24], [-0.27, 1.95, 44.38], [-7.27, 2.74, 44.21], [-7.02, 0.41, 43.38], [-6.44, 3.9, 42.97], [-1.38, 3.06, 41.83], [-7.04, 3.06, 41.36], [-7.11, 0.28, 40.83], [-0.11, 4.85, 40.49], [-7.42, 2.53, 39.45], [-0.4, 1.75, 39.09], [-0.48, 4.33, 38.59], [-6.15, 4.32, 38.07], [-1.11, 3.43, 37.01], [-0.47, 1.66, 36.49], [-0.39, 4.42, 36.0], [-7.41, 5.2, 35.64], [-0.11, 2.18, 34.58], [-7.13, 2.95, 34.22], [-7.05, 0.38, 33.73], [-6.41, 3.94, 33.21], [-1.38, 3.05, 32.15], [-7.05, 3.05, 31.63], [-7.13, 0.29, 31.13], [-0.11, 4.85, 30.77], [-7.42, 2.53, 29.76], [-0.44, 1.77, 29.48], [-0.47, 4.32, 28.94], [-6.13, 4.32, 28.37], [-1.05, 3.39, 27.38], [-0.48, 1.63, 26.98], [-0.47, 4.5, 26.46], [-7.51, 5.3, 26.13], [-2.79, 3.73, 44.38], [-2.23, 4.52, 44.21], [-1.99, 2.19, 43.38], [-1.41, 0.34, 42.97], [-3.89, 4.84, 41.83], [-2.01, 4.84, 41.36], [-2.08, 2.06, 40.83], [-2.62, 1.29, 40.49], [-2.38, 4.31, 39.45], [-2.92, 3.53, 39.09], [-3.0, 0.77, 38.59], [-1.12, 0.76, 38.07], [-3.63, 5.21, 37.01], [-2.99, 3.44, 36.49], [-2.91, 0.86, 36.0], [-2.38, 1.64, 35.64], [-2.63, 3.96, 34.58], [-2.09, 4.73, 34.22], [-2.01, 2.16, 33.73], [-1.38, 0.38, 33.21], [-3.9, 4.83, 32.15], [-2.01, 4.83, 31.63], [-2.09, 2.07, 31.13], [-2.63, 1.29, 30.77], [-2.42, 4.29, 29.72], [-2.92, 3.51, 29.36], [-3.06, 0.74, 28.82], [-1.19, 0.72, 28.44], [-3.68, 5.19, 27.17], [-2.83, 3.53, 26.7], [-2.67, 0.96, 26.11], [-2.1, 1.67, 25.72], [-5.3, 0.17, 44.38], [-4.75, 0.96, 44.21], [-4.51, 3.97, 43.38], [-3.93, 2.12, 42.97], [-6.41, 1.28, 41.83], [-4.52, 1.28, 41.36], [-4.59, 3.84, 40.83], [-5.14, 3.07, 40.49], [-4.9, 0.75, 39.45], [-5.43, 5.31, 39.09], [-5.51, 2.55, 38.59], [-3.63, 2.54, 38.07], [-6.14, 1.65, 37.01], [-5.51, 5.22, 36.49], [-5.43, 2.64, 36.0], [-4.89, 3.42, 35.64], [-5.14, 0.4, 34.58], [-4.61, 1.17, 34.22], [-4.53, 3.94, 33.73], [-3.89, 2.16, 33.21], [-6.42, 1.27, 32.15], [-4.53, 1.27, 31.63], [-4.61, 3.85, 31.13], [-5.14, 3.07, 30.77], [-4.87, 0.77, 29.69], [-5.43, 0.02, 29.31], [-5.46, 2.58, 28.84], [-3.62, 2.52, 28.15], [-6.18, 1.64, 27.38], [-5.6, 5.11, 26.71], [-5.6, 1.81, 25.92], [-5.46, 1.29, 25.08]], "relaxed_positions_A": [[-1.89, 4.32, 6.82], [-3.77, 5.28, 7.79], [-1.89, 2.82, 7.9], [-3.77, 2.53, 7.72], [-1.89, 1.28, 9.03], [-1.89, 3.9, 9.35], [-3.78, 2.65, 10.53], [-1.89, 0.0, 10.51], [-3.77, 0.02, 10.51], [-1.89, 4.06, 11.91], [-1.89, 1.38, 11.8], [-3.77, 0.0, 13.18], [-1.89, 2.67, 13.18], [-3.77, 2.67, 13.18], [-1.89, 1.33, 14.52], [-1.89, 4.0, 14.52], [-3.77, 2.67, 15.85], [-1.89, 0.0, 15.85], [-3.77, 0.0, 15.85], [-1.89, 4.0, 17.19], [-1.89, 1.33, 17.19], [-3.77, 0.0, 18.52], [-1.89, 2.67, 18.52], [-3.77, 2.67, 18.52], [-1.91, 1.39, 19.93], [-1.93, 4.06, 19.81], [-3.78, 2.67, 21.18], [-1.87, 5.32, 21.2], [-3.77, 0.02, 21.27], [-1.79, 3.93, 22.44], [-1.76, 1.22, 22.7], [-3.81, 5.33, 23.81], [-1.91, 2.73, 23.88], [-3.75, 2.57, 23.58], [-2.19, 4.15, 25.05], [-5.66, 4.32, 6.82], [-7.55, 5.28, 7.79], [-5.66, 2.82, 7.9], [-7.55, 2.53, 7.72], [-5.66, 1.28, 9.03], [-5.66, 3.9, 9.35], [-0.0, 2.65, 10.53], [-5.66, 0.0, 10.51], [-7.55, 0.02, 10.51], [-5.66, 4.06, 11.91], [-5.66, 1.38, 11.8], [0.0, 0.0, 13.18], [-5.66, 2.67, 13.18], [0.0, 2.67, 13.18], [-5.66, 1.33, 14.52], [-5.66, 4.0, 14.52], [0.0, 2.67, 15.85], [-5.66, 0.0, 15.85], [0.0, 0.0, 15.85], [-5.66, 4.0, 17.19], [-5.66, 1.33, 17.19], [0.0, 0.0, 18.52], [-5.66, 2.67, 18.52], [0.0, 2.67, 18.52], [-5.63, 1.31, 19.84], [-5.63, 3.98, 19.89], [-7.54, 2.66, 21.22], [-5.68, 0.01, 21.19], [-7.55, 5.32, 21.09], [-5.73, 4.05, 22.59], [-5.8, 1.37, 22.51], [-7.53, 5.31, 23.81], [-5.63, 2.7, 23.93], [-0.02, 2.69, 24.06], [-5.29, 3.96, 25.3], [-0.27, 1.97, 44.42], [-7.27, 2.76, 44.25], [-7.03, 0.43, 43.42], [-6.45, 3.92, 43.01], [-1.38, 3.08, 41.87], [-7.04, 3.08, 41.4], [-7.11, 0.3, 40.87], [-0.11, 4.87, 40.53], [-7.42, 2.55, 39.49], [-0.4, 1.78, 39.13], [-0.48, 4.35, 38.63], [-6.15, 4.34, 38.11], [-1.11, 3.46, 37.04], [-0.48, 1.68, 36.53], [-0.4, 4.44, 36.04], [-7.41, 5.22, 35.68], [-0.12, 2.2, 34.62], [-7.13, 2.97, 34.26], [-7.05, 0.4, 33.77], [-6.41, 3.96, 33.25], [-1.39, 3.07, 32.18], [-7.05, 3.07, 31.67], [-7.13, 0.31, 31.17], [-0.12, 4.87, 30.81], [-7.43, 2.56, 29.81], [-0.45, 1.79, 29.53], [-0.47, 4.34, 28.97], [-6.14, 4.33, 28.41], [-1.06, 3.4, 27.43], [-0.48, 1.65, 27.01], [-0.48, 4.53, 26.5], [-7.51, 5.32, 26.18], [-2.79, 3.75, 44.42], [-2.24, 4.54, 44.25], [-1.99, 2.21, 43.42], [-1.41, 0.36, 43.01], [-3.9, 4.86, 41.87], [-2.01, 4.86, 41.4], [-2.08, 2.08, 40.87], [-2.63, 1.31, 40.53], [-2.39, 4.33, 39.49], [-2.92, 3.56, 39.13], [-3.0, 0.79, 38.63], [-1.12, 0.78, 38.11], [-3.63, 5.24, 37.04], [-3.0, 3.46, 36.53], [-2.91, 0.89, 36.04], [-2.38, 1.66, 35.68], [-2.63, 3.98, 34.62], [-2.1, 4.75, 34.26], [-2.02, 2.18, 33.77], [-1.38, 0.4, 33.25], [-3.9, 4.85, 32.18], [-2.02, 4.85, 31.67], [-2.1, 2.09, 31.17], [-2.63, 1.32, 30.81], [-2.42, 4.31, 29.77], [-2.92, 3.53, 29.42], [-3.07, 0.76, 28.84], [-1.19, 0.73, 28.47], [-3.68, 5.19, 27.22], [-2.84, 3.53, 26.72], [-2.67, 0.96, 26.14], [-2.13, 1.7, 25.77], [-5.31, 0.19, 44.42], [-4.75, 0.98, 44.25], [-4.51, 3.99, 43.42], [-3.93, 2.14, 43.01], [-6.41, 1.3, 41.87], [-4.53, 1.3, 41.4], [-4.6, 3.86, 40.87], [-5.14, 3.09, 40.53], [-4.9, 0.77, 39.49], [-5.44, 5.34, 39.13], [-5.52, 2.57, 38.63], [-3.64, 2.56, 38.11], [-6.15, 1.68, 37.04], [-5.51, 5.24, 36.53], [-5.43, 2.67, 36.04], [-4.9, 3.44, 35.68], [-5.15, 0.42, 34.62], [-4.61, 1.19, 34.26], [-4.53, 3.96, 33.77], [-3.9, 2.18, 33.25], [-6.42, 1.29, 32.18], [-4.54, 1.29, 31.67], [-4.61, 3.87, 31.17], [-5.15, 3.09, 30.81], [-4.86, 0.79, 29.74], [-5.43, 0.04, 29.35], [-5.46, 2.6, 28.87], [-3.63, 2.53, 28.2], [-6.19, 1.65, 27.44], [-5.6, 5.13, 26.74], [-5.56, 1.84, 25.95], [-5.45, 1.28, 25.14]], "largest_force_eV_per_A": 0.185}, "notes_on_the_results": {"warnings": ["LaAlO₃'s bare levels, and so the dipole, are those of its partly filled plane, and may be far from a real surface's. So may the line-up, where the crystals hardly bond.", "The joined cell has rearranged, moving an atom of O in GaO₂H by 2.4 Å, and another search could end elsewhere."]}, "run_times": ["structure search with the learned potential PET-MAD and D3 (166 atoms): 507 s on 16 vCPUs (AMD EPYC).", "r²SCAN+rVV10 potentials and edges of a bulk crystal in our DFT code, 2 runs (5 to 16 atoms): 4 to 7 s each on 16 vCPUs (AMD EPYC, Intel Xeon).", "HSE06 band edges of a bulk crystal in our DFT code, 2 runs (5 to 16 atoms): 5 to 7 s each on 16 vCPUs (AMD EPYC).", "r²SCAN+rVV10 relaxation of a slab in our DFT code, 3 runs (70 to 166 atoms): 30 to 664 s each on 16 vCPUs (AMD EPYC, Intel Xeon).", "r²SCAN+rVV10 single point of a slab in our DFT code, 3 runs (70 to 166 atoms): 36 to 168 s each on 16 vCPUs (Intel Xeon)."]}